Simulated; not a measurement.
{"material": "P6₃/mmc MoTe₂(0001) on Pnma BaCO₃(001)", "family": "junctions of semiconductors and insulators", "design": {"substrate": "BaCO3", "film": "MoTe2", "fit": 1}, "method": "One abrupt interface between two stoichiometric slabs in vacuum, at 0 K, with the film strained to the substrate. Indices are on the axes of each space group's standard setting. Each crystal was relaxed beforehand in r²SCAN+rVV10 in VASP. The learned potential PET-MAD ranked its faces and endings, and with D3 chose the arrangement, and but for magnetic metals and some other magnets set the film's thinning and inner displacements and each slab's far face, which DFT holds as they are. r²SCAN+rVV10 in our DFT code (PAW, 480 eV, dipole correction) relaxed up to 6 Å on each side of the interface, and the same atoms of each slab alone, for up to three pairs of endings. The values are those of the pair with the highest work of separation less the cost of its two cuts, which is the potential's less what the bare slabs gain in DFT. Band edges are those of the unstrained bulk crystals in HSE06, plus any spin–orbit shift from r²SCAN in VASP, lined up by the atoms' potentials in each slab's middle, and followed to the interface along any field there.", "check_against_measurements": {"summary": "The valence offsets were compared with published measurements on 103 pairs, whatever face was measured, and the conduction offsets on 40, many of them derived from measured gaps. They were 0.91 and 0.93 eV off (root mean square). Half of the valence offsets were within 0.38 eV, but 19 missed by over 1 eV, and the worst by 3.9 eV. Sorted afterwards, those with a face that is said to be made neutral by a partly filled plane, or with a warning of a field, did no better than predicting no change, and those with a gap of over 6 eV were about 1.2 eV off. The work and the dipole are unchecked. About a fifth of the library was added after this comparison: most of its magnets, ordered alloys and semimetals, every crystal of over 24 atoms, and those with Pr, Nd or a noble gas.", "properties": {"valence offset": {"bar": "missed, with a mean error in a change of 0.92 eV, against a bar of 0.35 and 1.76 for predicting no change", "least_change_taken_as_resolved": "0.95 eV"}, "conduction offset": {"bar": "missed, with a mean error in a change of 0.70 eV, against a bar of 0.35 and 1.42 for predicting no change", "least_change_taken_as_resolved": "0.95 eV"}}}, "warnings": ["Nothing tests how far the two crystals would react in time, or whether this interface could be grown. Other faces, endings or oxygen contents can give very different values."], "substrate": {"formula": "BaCO3", "space_group": "Pnma", "lattice_lengths_A": [6.271, 5.323, 8.919], "face": "(001)", "cells_in_the_ending": 1, "outer_planes_before_relaxing": "BaO, O₂ at 0.9 Å, C₂ at 1.5 Å, O₂ at 2.1 Å", "on_the_relaxed_bare_face": "each element's outermost atom lies at a depth of 0.0 Å for O, 0.1 Å for Ba and 1.3 Å for C", "hse06_gap_eV": 6.26, "r2scan_rvv10_gap_without_spin_orbit_coupling_eV": 4.91, "spin_orbit_coupling_included": true, "bare_ionisation_energy_eV": 5.48, "bare_electron_affinity_eV": -0.79}, "film": {"formula": "MoTe2", "space_group": "P6_3/mmc", "lattice_lengths_A": [3.546, 3.546, 14.239], "face": "(0001)", "cells_in_the_ending": 1, "outer_planes_before_relaxing": "Te, Mo at 1.8 Å", "on_the_relaxed_bare_face": "each element's outermost atom lies at a depth of 0.0 Å for Te and 1.8 Å for Mo", "note": "The lattice lengths are the unstrained crystal's, and the bare levels the strained film's.", "hse06_gap_eV": 1.21, "r2scan_rvv10_gap_without_spin_orbit_coupling_eV": 0.9, "spin_orbit_coupling_included": true, "bare_ionisation_energy_eV": 5.17, "bare_electron_affinity_eV": 3.96}, "fit": "6 cells of MoTe₂(0001) on 2 of BaCO₃(001), with [1-100] along [100], in 66.8 Å² and 172 atoms; the film is strained by +2.1% and +0.1% in the plane and −0.7% along its normal", "values": {"valence_offset_eV": 0.73, "conduction_offset_eV": -4.32, "work_of_separation_J_per_m2": 0.25, "shortest_distance_across_A": 3.4, "interface_dipole_eV": 0.42, "alignment": "straddling (type I), with the lower conduction edge in MoTe₂ and the higher valence edge in MoTe₂"}, "standard_errors": {}, "definitions": {"valence_offset_eV": "The film's valence edge less the substrate's.", "conduction_offset_eV": "The film's conduction edge less the substrate's.", "work_of_separation_J_per_m2": "The energy to part the interface into two relaxed slabs, with the film still strained.", "shortest_distance_across_A": "The shortest distance between an atom of the substrate and one of the film.", "interface_dipole_eV": "How far joining raises the film's levels against the substrate's, from where a common vacuum level puts them."}, "search": ["the learned potential PET-MAD, with D3's dispersion, relaxed 32 placings, and has a work of separation of 0.29 J/m² for this one", "BaCO₃ ends, before relaxing and in one cell of its face, in BaO, O₂ at 0.9 Å, C₂ at 1.5 Å, O₂ at 2.1 Å", "MoTe₂ ends, before relaxing and in one cell of its face, in Te, Mo at 1.8 Å"], "other_endings": [], "bonding": "shortest distance across 3.40 Å (Te–O, the film's atom first); contacts within 1.17 times their covalent radii and 0.7 Å of both atoms' shortest: Te–Ba 7.5 per nm² at 3.59–4.10 Å", "structure": {"cell_A": [[0.0, 6.271, 0.0], [-10.646, 0.0, 0.0], [0.0, 0.0, 61.44]], "symbols": "Ba O O O C C O O O Ba Ba O O O C C O O O Ba Ba O O O C C O O O Ba Ba O O O C C O O O Ba Ba O O O C C O O O Ba Ba O O O C C O O O Ba Ba O O O C C O O O Ba Ba O O O C C O O O Ba Ba O O O C C O O O Ba Ba O O O C C O O O Ba Te Mo Te Te Mo Te Te Mo Te Te Mo Te Te Mo Te Te Mo Te Te Mo Te Te Mo Te Te Mo Te Te Mo Te Te Mo Te Te Mo Te Te Mo Te Te Mo Te Te Mo Te Te Mo Te Te Mo Te Te Mo Te Te Mo Te Te Mo Te Te Mo Te Te Mo Te Te Mo Te Te Mo Te", "substrate_atoms": 100, "positions_from_the_learned_potential_A": [[-3.99, 1.69, 6.63], [-1.33, 0.77, 6.53], [-0.21, 3.61, 7.4], [-2.46, 3.62, 7.39], [-1.33, 0.59, 7.79], [-1.33, 3.67, 8.02], [-0.22, 0.53, 8.45], [-2.44, 0.54, 8.45], [-1.33, 3.78, 9.31], [-3.99, 4.75, 9.43], [-1.33, 1.55, 10.89], [-3.99, 2.55, 11.05], [-5.11, 5.74, 11.79], [-2.87, 5.74, 11.79], [-3.99, 2.61, 12.33], [-3.99, 5.74, 12.44], [-5.11, 2.61, 12.98], [-2.87, 2.61, 12.98], [-3.99, 5.69, 13.73], [-1.33, 4.68, 13.87], [-3.99, 1.59, 15.37], [-1.33, 0.58, 15.5], [-0.21, 3.66, 16.25], [-2.45, 3.66, 16.25], [-1.33, 0.53, 16.79], [-1.33, 3.66, 16.9], [-0.21, 0.53, 17.44], [-2.45, 0.53, 17.44], [-1.33, 3.71, 18.19], [-3.99, 4.73, 18.33], [-1.33, 1.54, 19.82], [-3.99, 2.56, 19.96], [-5.11, 5.74, 20.71], [-2.87, 5.74, 20.71], [-3.99, 2.61, 21.25], [-3.99, 5.74, 21.36], [-5.11, 2.61, 21.9], [-2.87, 2.61, 21.9], [-3.99, 5.69, 22.64], [-1.33, 4.69, 22.81], [-4.0, 1.59, 24.3], [-1.34, 0.63, 24.41], [-0.2, 3.69, 25.21], [-2.43, 3.66, 25.2], [-1.33, 0.53, 25.71], [-1.32, 3.72, 25.87], [-0.21, 0.5, 26.32], [-2.45, 0.48, 26.33], [-1.32, 3.88, 27.13], [-3.99, 4.78, 27.05], [-9.31, 1.69, 6.63], [-6.66, 0.77, 6.53], [-5.53, 3.61, 7.4], [-7.78, 3.62, 7.39], [-6.65, 0.59, 7.79], [-6.66, 3.67, 8.02], [-5.54, 0.53, 8.45], [-7.77, 0.54, 8.45], [-6.66, 3.78, 9.31], [-9.32, 4.75, 9.43], [-6.65, 1.55, 10.89], [-9.32, 2.55, 11.05], [-10.44, 5.74, 11.79], [-8.19, 5.74, 11.79], [-9.31, 2.61, 12.33], [-9.31, 5.74, 12.44], [-10.44, 2.61, 12.98], [-8.19, 2.61, 12.98], [-9.31, 5.69, 13.73], [-6.65, 4.68, 13.87], [-9.31, 1.59, 15.37], [-6.65, 0.58, 15.5], [-5.53, 3.66, 16.25], [-7.77, 3.66, 16.25], [-6.65, 0.53, 16.79], [-6.65, 3.66, 16.9], [-5.53, 0.53, 17.44], [-7.77, 0.53, 17.44], [-6.65, 3.71, 18.19], [-9.31, 4.73, 18.33], [-6.65, 1.54, 19.82], [-9.31, 2.56, 19.96], [-10.44, 5.74, 20.71], [-8.19, 5.74, 20.71], [-9.31, 2.61, 21.25], [-9.31, 5.74, 21.36], [-10.44, 2.61, 21.9], [-8.19, 2.61, 21.9], [-9.31, 5.69, 22.64], [-6.66, 4.69, 22.82], [-9.31, 1.61, 24.3], [-6.66, 0.62, 24.42], [-5.56, 3.66, 25.21], [-7.78, 3.71, 25.2], [-6.65, 0.53, 25.72], [-6.67, 3.73, 25.87], [-5.53, 0.47, 26.33], [-7.77, 0.53, 26.35], [-6.67, 3.9, 27.13], [-9.32, 4.84, 27.09], [-9.55, 4.91, 54.91], [-7.77, 5.97, 53.14], [-9.55, 4.91, 51.35], [-7.77, 5.99, 47.96], [-9.54, 4.94, 46.18], [-7.77, 5.99, 44.4], [-9.54, 4.93, 40.89], [-7.77, 5.98, 39.11], [-9.54, 4.93, 37.33], [-7.76, 6.01, 33.84], [-9.53, 4.96, 32.05], [-7.74, 6.01, 30.29], [-2.45, 4.91, 54.91], [-0.68, 5.97, 53.14], [-2.45, 4.91, 51.35], [-0.67, 5.99, 47.96], [-2.44, 4.94, 46.18], [-0.67, 5.99, 44.4], [-2.45, 4.93, 40.89], [-0.67, 5.98, 39.11], [-2.45, 4.93, 37.33], [-0.65, 6.01, 33.84], [-2.42, 4.95, 32.07], [-0.67, 6.01, 30.27], [-0.68, 1.78, 54.91], [-9.55, 2.83, 53.14], [-0.68, 1.78, 51.35], [-9.54, 2.85, 47.96], [-0.67, 1.8, 46.18], [-9.54, 2.85, 44.4], [-0.67, 1.8, 40.89], [-9.54, 2.85, 39.11], [-0.67, 1.8, 37.33], [-9.53, 2.88, 33.83], [-0.67, 1.82, 32.05], [-9.53, 2.86, 30.28], [-6.0, 4.91, 54.91], [-4.23, 5.97, 53.14], [-6.0, 4.91, 51.35], [-4.22, 5.99, 47.96], [-5.99, 4.94, 46.18], [-4.22, 5.99, 44.4], [-5.99, 4.93, 40.89], [-4.22, 5.98, 39.11], [-5.99, 4.93, 37.33], [-4.21, 6.01, 33.85], [-5.99, 4.94, 32.08], [-4.21, 6.04, 30.34], [-4.22, 1.78, 54.91], [-2.45, 2.83, 53.14], [-4.22, 1.78, 51.35], [-2.44, 2.85, 47.96], [-4.22, 1.8, 46.18], [-2.44, 2.85, 44.4], [-4.22, 1.8, 40.89], [-2.45, 2.85, 39.11], [-4.22, 1.8, 37.33], [-2.42, 2.88, 33.85], [-4.21, 1.85, 32.08], [-2.44, 2.87, 30.28], [-7.77, 1.78, 54.91], [-6.0, 2.83, 53.14], [-7.77, 1.78, 51.35], [-5.99, 2.85, 47.96], [-7.77, 1.8, 46.18], [-5.99, 2.85, 44.4], [-7.77, 1.8, 40.89], [-5.99, 2.85, 39.11], [-7.77, 1.8, 37.33], [-5.99, 2.87, 33.86], [-7.75, 1.82, 32.06], [-5.98, 2.87, 30.28]], "relaxed_positions_A": [[-3.99, 1.69, 6.63], [-1.33, 0.77, 6.53], [-0.21, 3.61, 7.4], [-2.46, 3.62, 7.39], [-1.33, 0.59, 7.79], [-1.33, 3.67, 8.02], [-0.22, 0.53, 8.45], [-2.44, 0.54, 8.45], [-1.33, 3.78, 9.31], [-3.99, 4.75, 9.43], [-1.33, 1.55, 10.89], [-3.99, 2.55, 11.05], [-5.11, 5.74, 11.79], [-2.87, 5.74, 11.79], [-3.99, 2.61, 12.33], [-3.99, 5.74, 12.44], [-5.11, 2.61, 12.98], [-2.87, 2.61, 12.98], [-3.99, 5.69, 13.73], [-1.33, 4.68, 13.87], [-3.99, 1.59, 15.37], [-1.33, 0.58, 15.5], [-0.21, 3.66, 16.25], [-2.45, 3.66, 16.25], [-1.33, 0.53, 16.79], [-1.33, 3.66, 16.9], [-0.21, 0.53, 17.44], [-2.45, 0.53, 17.44], [-1.33, 3.71, 18.19], [-3.99, 4.73, 18.33], [-1.33, 1.54, 19.82], [-3.99, 2.56, 19.96], [-5.11, 5.74, 20.71], [-2.87, 5.74, 20.71], [-3.99, 2.61, 21.25], [-3.99, 5.74, 21.36], [-5.11, 2.61, 21.9], [-2.87, 2.61, 21.9], [-3.99, 5.69, 22.65], [-1.33, 4.69, 22.79], [-4.0, 1.59, 24.28], [-1.33, 0.61, 24.42], [-0.2, 3.69, 25.19], [-2.43, 3.65, 25.18], [-1.34, 0.54, 25.72], [-1.31, 3.72, 25.85], [-0.21, 0.54, 26.35], [-2.46, 0.5, 26.34], [-1.32, 3.88, 27.12], [-3.99, 4.78, 27.0], [-9.31, 1.69, 6.63], [-6.66, 0.77, 6.53], [-5.53, 3.61, 7.4], [-7.78, 3.62, 7.39], [-6.65, 0.59, 7.79], [-6.66, 3.67, 8.02], [-5.54, 0.53, 8.45], [-7.77, 0.54, 8.45], [-6.66, 3.78, 9.31], [-9.32, 4.75, 9.43], [-6.65, 1.55, 10.89], [-9.32, 2.55, 11.05], [-10.44, 5.74, 11.79], [-8.19, 5.74, 11.79], [-9.31, 2.61, 12.33], [-9.31, 5.74, 12.44], [-10.44, 2.61, 12.98], [-8.19, 2.61, 12.98], [-9.31, 5.69, 13.73], [-6.65, 4.68, 13.87], [-9.31, 1.59, 15.37], [-6.65, 0.58, 15.5], [-5.53, 3.66, 16.25], [-7.77, 3.66, 16.25], [-6.65, 0.53, 16.79], [-6.65, 3.66, 16.9], [-5.53, 0.53, 17.44], [-7.77, 0.53, 17.44], [-6.65, 3.71, 18.19], [-9.31, 4.73, 18.33], [-6.65, 1.54, 19.82], [-9.31, 2.56, 19.96], [-10.44, 5.74, 20.71], [-8.19, 5.74, 20.71], [-9.31, 2.61, 21.25], [-9.31, 5.74, 21.36], [-10.44, 2.61, 21.9], [-8.19, 2.61, 21.9], [-9.31, 5.69, 22.65], [-6.66, 4.69, 22.79], [-9.31, 1.6, 24.29], [-6.65, 0.61, 24.43], [-5.56, 3.66, 25.18], [-7.79, 3.7, 25.19], [-6.65, 0.55, 25.73], [-6.67, 3.73, 25.85], [-5.53, 0.51, 26.35], [-7.77, 0.54, 26.35], [-6.67, 3.9, 27.11], [-9.32, 4.83, 27.05], [-9.53, 4.93, 54.93], [-7.76, 5.98, 53.15], [-9.53, 4.93, 51.37], [-7.76, 6.0, 47.98], [-9.53, 4.95, 46.19], [-7.76, 6.0, 44.41], [-9.53, 4.94, 40.91], [-7.76, 6.0, 39.12], [-9.53, 4.94, 37.34], [-7.76, 6.01, 33.86], [-9.53, 4.97, 32.06], [-7.74, 6.01, 30.29], [-2.44, 4.93, 54.93], [-0.66, 5.98, 53.15], [-2.44, 4.93, 51.37], [-0.66, 6.0, 47.98], [-2.43, 4.95, 46.19], [-0.66, 6.0, 44.41], [-2.43, 4.94, 40.91], [-0.66, 6.0, 39.12], [-2.43, 4.94, 37.34], [-0.65, 6.02, 33.85], [-2.41, 4.95, 32.08], [-0.67, 6.01, 30.27], [-0.66, 1.79, 54.93], [-9.54, 2.84, 53.15], [-0.66, 1.79, 51.37], [-9.53, 2.87, 47.98], [-0.66, 1.81, 46.19], [-9.53, 2.87, 44.41], [-0.66, 1.81, 40.91], [-9.53, 2.86, 39.12], [-0.66, 1.81, 37.34], [-9.53, 2.88, 33.83], [-0.67, 1.81, 32.06], [-9.53, 2.86, 30.3], [-5.99, 4.93, 54.93], [-4.21, 5.98, 53.15], [-5.99, 4.93, 51.37], [-4.21, 6.0, 47.98], [-5.98, 4.95, 46.19], [-4.21, 6.0, 44.41], [-5.98, 4.94, 40.91], [-4.21, 6.0, 39.12], [-5.98, 4.94, 37.34], [-4.2, 6.01, 33.85], [-6.0, 4.94, 32.09], [-4.21, 6.03, 30.36], [-4.21, 1.79, 54.93], [-2.44, 2.84, 53.15], [-4.21, 1.79, 51.37], [-2.43, 2.87, 47.98], [-4.21, 1.81, 46.19], [-2.43, 2.87, 44.41], [-4.21, 1.81, 40.91], [-2.43, 2.86, 39.12], [-4.21, 1.81, 37.34], [-2.42, 2.88, 33.87], [-4.21, 1.85, 32.1], [-2.45, 2.87, 30.29], [-7.76, 1.79, 54.93], [-5.99, 2.84, 53.15], [-7.76, 1.79, 51.37], [-5.98, 2.87, 47.98], [-7.76, 1.81, 46.19], [-5.98, 2.87, 44.41], [-7.76, 1.81, 40.91], [-5.98, 2.86, 39.12], [-7.76, 1.81, 37.34], [-5.99, 2.88, 33.88], [-7.73, 1.82, 32.07], [-5.97, 2.88, 30.29]], "largest_force_eV_per_A": 0.049}, "run_times": ["structure search with the learned potential PET-MAD and D3 (172 atoms): 587 s on 16 vCPUs (AMD EPYC).", "r²SCAN+rVV10 potentials and edges of a bulk crystal in our DFT code, 2 runs (6 to 20 atoms): 4 to 6 s each on 16 vCPUs (AMD EPYC).", "HSE06 band edges of a bulk crystal in our DFT code, 2 runs (6 to 20 atoms): 8 to 31 s each on 16 vCPUs (AMD EPYC, Intel Xeon).", "r²SCAN+rVV10 relaxation of a slab in our DFT code, 3 runs (72 to 172 atoms): 68 to 784 s each on 16 vCPUs (Intel Xeon).", "r²SCAN+rVV10 single point of a slab in our DFT code, 3 runs (72 to 172 atoms): 53 to 316 s each on 16 vCPUs (Intel Xeon)."]}